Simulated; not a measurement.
{"series": "Selective deposition: Mo(cht)(CO)₃ [tricarbonyl(cycloheptatriene)molybdenum] on a layer of each inhibitor on bare Mo(110)", "what_changes": "the inhibitor", "about": "These values are gathered from the members' own records, and the series may have further members that aren't given here. A pair of members is compared in the methods that have both. The methods disagree on it if two put it in opposite orders, each by more than any stated margin, and it's otherwise too close to tell if one is within that margin. Signs are counted likewise. A percentage is null where the mean size is within the margin. Agreement between methods doesn't show that they're right.", "quantities": [{"quantity": "the whole precursor's adsorption energy on the full layer, in eV", "methods_and_checks": ["Plane-wave PAW DFT on slabs in the DFT code. Learned potentials proposed the structures, r²SCAN+rVV10 converged them, and any other method is a single point on those. Energies have no zero-point terms. Each member has the fastest of its searched reactions, by transition-state theory at 250 °C and 10 Pa, so the sort can change along the series. A product can fall back until its by-product leaves, or until a further step uses it up, which is assumed to take a second. An H atom that splits off an arriving molecule on a metal is assumed not to return. The layer is one packing in a small periodic cell, on an ideal slab, and a missing molecule repeats in every cell. A real layer has a range of gaps, and boundaries and dirt, and can spread aside to make room. A co-reactant can also change it, as by hydrolysing a silane's remaining ligands. So these numbers don't say whether a real film grows. No barrier in a layer has been checked against a measurement. Forty cases on layers were searched again, from another seed and with twice the effort. In r²SCAN+rVV10, 76 bound states moved by 0.06 eV on average (5% of the binding), and three were lower by 0.2 to 0.9 eV. 126 reactions' tops moved by 0.15 eV (13% of their mean distance from the gas's level): 12 were lower by 0.2 to 1.3 eV, and 14 higher by 0.2 to 1.0. So the fastest rate at 250 °C moved over a hundredfold on 17 of 75 faces. Both searches share their potentials and their rules for sites, and can miss the same path. These are calculated steps on ideal slabs, and no forecast of whether or where a film grows, even where the methods agree. A rule that we built on such steps called 22 of 50 published cases of selective deposition rightly (44%), where always saying “no selectivity” gets 25."], "members": [{"member": "BuSH [butanethiol]", "r²SCAN+rVV10": -0.49, "rev-vdW-DF2": -0.41, "optB88-vdW": -0.61}, {"member": "Hacac [acetylacetone (enol)]", "r²SCAN+rVV10": -0.68, "rev-vdW-DF2": -0.58, "optB88-vdW": -0.81}, {"member": "Si(nPr)(OMe)₃ [trimethoxy(propyl)silane]", "note": "It binds more strongly beyond a barrier to its entry.", "r²SCAN+rVV10": -0.78, "rev-vdW-DF2": -0.66, "optB88-vdW": -0.94}, {"member": "SiMe₂(NMe₂)₂ [bis(dimethylamino)dimethylsilane]", "note": "It binds more strongly beyond a barrier to its entry.", "r²SCAN+rVV10": -0.72, "rev-vdW-DF2": -0.59, "optB88-vdW": -0.84}, {"member": "aniline", "r²SCAN+rVV10": -0.75, "rev-vdW-DF2": -0.62, "optB88-vdW": -0.82}, {"member": "hexyne [3-hexyne]", "r²SCAN+rVV10": -0.69, "rev-vdW-DF2": -0.58, "optB88-vdW": -0.81}, {"member": "pyridine", "r²SCAN+rVV10": -0.63, "rev-vdW-DF2": -0.54, "optB88-vdW": -0.73}]}, {"quantity": "the energy of the fastest reaction's top on the full layer, from the reactants, in eV"}, {"quantity": "the whole precursor's adsorption energy on the layer with one molecule missing, in eV", "methods_and_checks": ["Plane-wave PAW DFT on slabs in the DFT code. Learned potentials proposed the structures, r²SCAN+rVV10 converged them, and any other method is a single point on those. Energies have no zero-point terms. Each member has the fastest of its searched reactions, by transition-state theory at 250 °C and 10 Pa, so the sort can change along the series. A product can fall back until its by-product leaves, or until a further step uses it up, which is assumed to take a second. An H atom that splits off an arriving molecule on a metal is assumed not to return. The layer is one packing in a small periodic cell, on an ideal slab, and a missing molecule repeats in every cell. A real layer has a range of gaps, and boundaries and dirt, and can spread aside to make room. A co-reactant can also change it, as by hydrolysing a silane's remaining ligands. So these numbers don't say whether a real film grows. No barrier in a layer has been checked against a measurement. Forty cases on layers were searched again, from another seed and with twice the effort. In r²SCAN+rVV10, 76 bound states moved by 0.06 eV on average (5% of the binding), and three were lower by 0.2 to 0.9 eV. 126 reactions' tops moved by 0.15 eV (13% of their mean distance from the gas's level): 12 were lower by 0.2 to 1.3 eV, and 14 higher by 0.2 to 1.0. So the fastest rate at 250 °C moved over a hundredfold on 17 of 75 faces. Both searches share their potentials and their rules for sites, and can miss the same path. These are calculated steps on ideal slabs, and no forecast of whether or where a film grows, even where the methods agree. A rule that we built on such steps called 22 of 50 published cases of selective deposition rightly (44%), where always saying “no selectivity” gets 25."], "members": [{"member": "BuSH [butanethiol]", "r²SCAN+rVV10": -0.63, "rev-vdW-DF2": -0.61, "optB88-vdW": -0.91}, {"member": "Hacac [acetylacetone (enol)]", "r²SCAN+rVV10": -1.63, "rev-vdW-DF2": -1.21, "optB88-vdW": -1.29}, {"member": "Si(nPr)(OMe)₃ [trimethoxy(propyl)silane]", "r²SCAN+rVV10": -2.5, "rev-vdW-DF2": -2.06, "optB88-vdW": -2.02}, {"member": "SiMe₂(NMe₂)₂ [bis(dimethylamino)dimethylsilane]", "r²SCAN+rVV10": -5.84, "rev-vdW-DF2": -5.26, "optB88-vdW": -5.15}, {"member": "aniline", "r²SCAN+rVV10": -5.34, "rev-vdW-DF2": -4.71, "optB88-vdW": -4.54}, {"member": "hexyne [3-hexyne]", "r²SCAN+rVV10": -0.67, "rev-vdW-DF2": -0.49, "optB88-vdW": -0.77}, {"member": "pyridine", "r²SCAN+rVV10": -0.84, "rev-vdW-DF2": -0.67, "optB88-vdW": -0.92}]}, {"quantity": "the energy of the fastest reaction's top on the layer with one molecule missing, from the reactants, in eV"}]}